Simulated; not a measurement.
{"formula": "ZnWN2", "space_group": "P6_3mc", "property": "a calculation that gave no result", "of": {"calculation": "a search for hops in a learned potential", "settings": {"ion": "Zn", "by": "vacancy"}}, "method": {"name": "a search for hops in a learned potential, for the crystal as relaxed in r²SCAN", "program": "UPET 0.3.1, and the DFT code"}, "caution": "The crystal's structure or ground state is in some doubt; see the notes after the results.", "structure": {"cell": {"a": 2.917, "c": 11.454}, "sites": [["Zn", "2b", "1/3", "2/3", 0], ["W", "2b", "1/3", "2/3", 0.23], ["N", "2b", "1/3", "2/3", 0.6132], ["N", "2b", "1/3", "2/3", 0.8362]], "relaxed_in": "r²SCAN", "starting_structure": "a guess, made by putting other elements into another crystal's structure, and relaxing or resizing it with learned potentials"}, "ground_state": {"method": "r²SCAN", "program": "dft", "energy_above_hull_meV_per_atom": 12, "magnetic_order": "none"}, "notes_on_the_results": {"notes": ["No barrier is given for Zn by vacancies, since the search in the learned potential failed to reach the saddle of a hop that may decide the barrier, and a second search, in PET-OMat, gave no sound path either. So DFT had no sound path to calculate. The search ran in the learned potential PET-MAD, in a supercell of 72 atoms that repeats every 8.8 Å, with the crystal's lattice held. The vacancy and its saddles were then relaxed again in a cell of 216 atoms (14.4 Å), whose energies are given. The vacancy is lowest on a single site. It is as low when split, with one Zn between two empty sites that lie 2.92 Å apart (that Zn has 3 N at 1.92 to 2.01 Å and 1 W at 2.77 Å). Energies are counted from the vacancy's lowest form. The vacancy's lowest hops are one from the split vacancy to the plain vacancy, of 1.53 Å, with its saddle at 0.13 eV; one from the split vacancy to the split vacancy, in which 3 atoms move, but not in step, by 5.97, 1.54 and 1.53 Å, at 13.02 eV; one from the split vacancy to the split vacancy, in which 3 atoms move, but not in step, by 5.97, 1.53 and 1.53 Å, at 13.03 eV; one from the split vacancy to the plain vacancy, in which 2 atoms move, but not in step, by 5.97 and 1.53 Å, at 13.08 eV; another from the split vacancy to the split vacancy, in which 3 atoms move, but not in step, by 5.97, 1.54 and 1.53 Å, at 13.10 eV. Of 32 candidate hops, 8 were followed to a saddle. The search dropped 18 of the 32 beforehand, for lying over about 5 eV halfway or for sliding to another resting place. As the potential relaxes them, without DFT, the hops that it followed to a saddle cross the crystal in the ab plane at 0.13 eV, which is at best an upper limit. That figure doesn't count as a value. Halfway along, and roughly relaxed by the potential in the smaller cell, one hop whose saddle wasn't reached lies at 4.21 eV. The search broke down there, so that is no result. Its band had its highest image at 14.10 eV when given up, which is no result either. The search was then repeated with PET-OMat as the potential. As the potential relaxes them, without DFT, the hops that it followed to a saddle cross the crystal in the ab plane at 0.21 eV, which is at best an upper limit. That figure doesn't count as a value. Halfway along, and roughly relaxed by the potential in the smaller cell, one hop whose saddle wasn't reached lies at 1.35 eV. The search broke down there, so that is no result. Its band had its highest image at 10.92 eV when given up, which is no result either. Every barrier, place, length and energy here, but the perfect crystal's, comes from structures that the learned potential relaxed and DFT didn't. Fixed settings of the search for hops, unless a run says otherwise: BFGS relaxes the defect's forms to 0.015 eV/Å or for 150 steps, whichever comes first. Each hop is first relaxed halfway along, in up to 5 of the roomiest ways past the atoms in between. Only hops that may bear on a barrier, and a few more, get a band, by one of those ways. Another way gets one only if its middle lies below that band's top, so a lower way can be missed. A band starts with 5 to 9 images between its ends, and has springs of 1 eV/Å² and the improved tangent. FIRE moves it to 0.3 eV/Å or for 25 steps, and then, with its top image climbing and looser limits for the others, to 0.04 eV/Å or for 80 steps. A band that passes a resting place is split there. A top image that hasn't settled is then moved on its own, by BFGS. A hop is given up if its ends relax to other places, if over 0.12 eV/Å is left on its top image, or if an atom jumps over 2.2 Å between images. In a larger cell BFGS relaxes each form and saddle to 0.01 eV/Å or for 110 steps, with a saddle kept from moving along its unstable mode, or along its band if none is found. It counts as lost there if its fastest atom's distance to one of its 4 nearest neighbours changes by over 0.3 Å. Any band still running 120 minutes into the search is stopped, and so is any relaxation at 180 minutes. Fixed settings of the denser bands in PET-MAD: up to 12 hops that still have no saddle, and may decide the easiest path or the barrier that was asked for, get such bands from two starts, and keep the lower. Those have 7 to 35 images between their ends, whatever number the run has set, and springs of 5 eV/Å². FIRE moves them whole for up to 250 steps, and only then do their top images climb, by BFGS. They are given up 220 minutes into the search, and in this potential the search's other two limits on time are 180 minutes longer than usual. Within one search, any second potential only recalculates the energies, with no atom moved, and its figures aren't given here.", "The remaining notes are on the crystal's structure and ground state.", "The ground state's bands, in r²SCAN, touch or overlap only slightly, and that functional can close a real gap."]}, "run_times": {"this_calculation": ["The learned potential PET-MAD, relaxations and nudged elastic bands for a vacancy's hops, then single points of the smaller cell in PET-OMat (71 atoms, at least 8 paths, minima and saddles relaxed again with 215 atoms): 4.7 h on 16 vCPUs (AMD EPYC).", "The learned potential PET-OMat, relaxations and nudged elastic bands for a vacancy's hops, then single points of the smaller cell in PET-MAD (71 atoms, at least 7 paths, minima and saddles relaxed again with 215 atoms): 5.1 h on 16 vCPUs (AMD EPYC).", "Together these used 156 vCPU-hours."]}}